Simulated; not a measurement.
{"material": "Cmce LaOS(110) on P-3m1 La₂O₃(01-11)", "family": "junctions of semiconductors and insulators", "design": {"substrate": "La2O3", "film": "LaOS", "fit": 1}, "method": "One abrupt interface between two stoichiometric slabs in vacuum, at 0 K, with the film strained to the substrate. Indices are on the axes of each space group's standard setting. Each crystal was relaxed beforehand in r²SCAN+rVV10 in VASP. The learned potential PET-MAD ranked its faces and endings, and with D3 chose the arrangement, and but for magnetic metals and some other magnets set the film's thinning and inner displacements and each slab's far face, which DFT holds as they are. r²SCAN+rVV10 in our DFT code (PAW, 480 eV, dipole correction) relaxed up to 6 Å on each side of the interface, and the same atoms of each slab alone, for up to three pairs of endings. The values are those of the pair with the highest work of separation less the cost of its two cuts, which is the potential's less what the bare slabs gain in DFT. Band edges are those of the unstrained bulk crystals in HSE06, plus any spin–orbit shift from r²SCAN in VASP, lined up by the atoms' potentials in each slab's middle, and followed to the interface along any field there.", "check_against_measurements": {"summary": "The valence offsets were compared with published measurements on 103 pairs, whatever face was measured, and the conduction offsets on 40, many of them derived from measured gaps. They were 0.91 and 0.93 eV off (root mean square). Half of the valence offsets were within 0.38 eV, but 19 missed by over 1 eV, and the worst by 3.9 eV. Sorted afterwards, those with a face that is said to be made neutral by a partly filled plane, or with a warning of a field, did no better than predicting no change, and those with a gap of over 6 eV were about 1.2 eV off. The work and the dipole are unchecked. About a fifth of the library was added after this comparison: most of its magnets, ordered alloys and semimetals, every crystal of over 24 atoms, and those with Pr, Nd or a noble gas.", "properties": {"valence offset": {"bar": "missed, with a mean error in a change of 0.92 eV, against a bar of 0.35 and 1.76 for predicting no change", "least_change_taken_as_resolved": "0.95 eV"}, "conduction offset": {"bar": "missed, with a mean error in a change of 0.70 eV, against a bar of 0.35 and 1.42 for predicting no change", "least_change_taken_as_resolved": "0.95 eV"}}}, "known_limit": "Our DFT code often warns that a k-mesh, which is shifted off Γ, lacks the crystal's symmetry. For 107 bulk crystals with that warning, the HSE06 gaps were within 0.1 eV of VASP's. Its effect on the slabs is untested.", "warnings": ["Nothing tests how far the two crystals would react in time, or whether this interface could be grown. Other faces, endings or oxygen contents can give very different values."], "substrate": {"formula": "La2O3", "space_group": "P-3m1", "lattice_lengths_A": [3.924, 3.924, 6.077], "face": "(01-11)", "cells_in_the_ending": 1, "outer_planes_before_relaxing": "O, LaO at 0.8 Å, La at 1.2 Å, O at 1.9 Å", "on_the_relaxed_bare_face": "each element's outermost atom lies at a depth of 0.0 Å for O and 0.6 Å for La", "hse06_gap_eV": 5.27, "r2scan_rvv10_gap_without_spin_orbit_coupling_eV": 4.18, "spin_orbit_coupling_included": true, "bare_ionisation_energy_eV": 5.92, "bare_electron_affinity_eV": 0.65}, "film": {"formula": "LaOS", "space_group": "Cmce", "lattice_lengths_A": [13.189, 5.927, 5.923], "face": "(110)", "cells_in_the_ending": 1, "outer_planes_before_relaxing": "LaS, O₂ at 0.9 Å, LaS at 1.6 Å, LaS at 2.8 Å", "on_the_relaxed_bare_face": "each element's outermost atom lies at a depth of 0.0 Å for S, 0.3 Å for La and 1.0 Å for O", "note": "The lattice lengths are the unstrained crystal's, and the bare levels the strained film's.", "hse06_gap_eV": 2.51, "r2scan_rvv10_gap_without_spin_orbit_coupling_eV": 1.82, "spin_orbit_coupling_included": true, "bare_ionisation_energy_eV": 3.66, "bare_electron_affinity_eV": 1.15}, "fit": "2 cells of LaOS(110) on 3 of La₂O₃(01-11), with [1-1-2] along [10-1-1], in 82.0 Å² and 189 atoms; the film is strained by −0.6% and −3.7% in the plane and +2.2% along its normal", "values": {"valence_offset_eV": 2.03, "conduction_offset_eV": -0.73, "work_of_separation_J_per_m2": 0.91, "shortest_distance_across_A": 2.31, "interface_dipole_eV": -0.23, "alignment": "straddling (type I), with the lower conduction edge in LaOS and the higher valence edge in LaOS"}, "standard_errors": {}, "definitions": {"valence_offset_eV": "The film's valence edge less the substrate's.", "conduction_offset_eV": "The film's conduction edge less the substrate's.", "work_of_separation_J_per_m2": "The energy to part the interface into two relaxed slabs, with the film still strained.", "shortest_distance_across_A": "The shortest distance between an atom of the substrate and one of the film.", "interface_dipole_eV": "How far joining raises the film's levels against the substrate's, from where a common vacuum level puts them."}, "search": ["the learned potential PET-MAD, with D3's dispersion, relaxed 32 placings, and has a work of separation of 0.99 J/m² for this one", "La₂O₃ ends, before relaxing and in one cell of its face, in O, LaO at 0.8 Å, La at 1.2 Å, O at 1.9 Å", "LaOS ends, before relaxing and in one cell of its face, in LaS, O₂ at 0.9 Å, LaS at 1.6 Å, LaS at 2.8 Å"], "other_endings": [], "bonding": "shortest distance across 2.31 Å (La–O, the film's atom first); contacts within 1.17 times their covalent radii and 0.7 Å of both atoms' shortest: La–O 2.4 per nm² at 2.31–2.36 Å, S–La 3.7 per nm² at 3.06–3.42 Å", "structure": {"cell_A": [[5.886, 6.963, 0.0], [-5.886, 6.963, 0.0], [0.0, 0.0, 53.76]], "symbols": "O La O La O O La O La O O La O La O O La O La O O La O La O O La O La O O La O La O O La O La O O La O La O O La O La O O La O La O O La O La O O La O La O O La O La O O La O La O O La O La O O La O La O O La O La O O La O La O O La O La O O La O La O La S O O S La La S O O S La La S O O S La La S O O S La La S O O S La La S O O S La La S O O S La La S O O S La La S O O S La La S O O S La La S O O S La La S O O S La La S O O S La La S O O S La", "substrate_atoms": 105, "positions_from_the_learned_potential_A": [[-0.0, 12.93, 7.0], [-3.93, 4.84, 7.59], [0.0, 9.79, 8.01], [1.96, 8.01, 8.15], [-0.0, 6.9, 8.79], [1.96, 11.31, 9.86], [-0.0, 10.14, 10.48], [1.96, 8.27, 10.69], [-3.92, 6.43, 11.08], [0.0, 12.28, 11.72], [0.0, 9.62, 12.81], [1.96, 8.49, 13.48], [-3.92, 6.63, 13.74], [0.0, 11.74, 14.0], [1.96, 10.62, 14.67], [1.96, 7.96, 15.78], [-3.92, 6.83, 16.45], [0.0, 11.94, 16.71], [1.96, 10.09, 16.97], [0.0, 8.96, 17.64], [-3.92, 6.3, 18.74], [0.0, 12.13, 19.41], [1.96, 10.28, 19.67], [-0.0, 8.43, 19.93], [1.96, 7.3, 20.6], [-0.04, 11.63, 21.73], [1.95, 10.47, 22.35], [-0.04, 8.68, 22.73], [-0.02, 13.73, 22.96], [-3.92, 5.58, 23.51], [1.93, 10.01, 24.65], [-0.03, 8.85, 25.2], [-1.89, 7.07, 25.19], [-3.88, 5.24, 25.82], [0.06, 10.92, 26.58], [1.96, 5.97, 7.0], [3.92, 4.84, 7.59], [1.97, 2.83, 8.01], [-1.96, 8.01, 8.15], [-3.92, 6.9, 8.79], [-1.96, 11.31, 9.86], [1.96, 3.18, 10.48], [-1.96, 8.27, 10.69], [3.92, 6.43, 11.08], [1.96, 5.31, 11.72], [1.96, 2.65, 12.81], [-1.96, 8.49, 13.48], [3.92, 6.63, 13.74], [1.96, 4.78, 14.0], [-1.96, 10.62, 14.67], [-1.96, 7.96, 15.78], [3.92, 6.83, 16.45], [1.96, 4.98, 16.71], [-1.96, 10.09, 16.97], [-3.92, 8.96, 17.64], [3.92, 6.3, 18.74], [1.96, 5.17, 19.41], [-1.96, 10.28, 19.67], [-3.92, 8.43, 19.93], [-1.96, 7.3, 20.6], [2.01, 4.66, 21.72], [-1.96, 10.51, 22.43], [-3.89, 8.68, 22.72], [1.99, 6.76, 22.95], [3.92, 5.66, 23.77], [-1.98, 10.09, 24.75], [-3.91, 8.85, 25.22], [-5.58, 7.07, 25.38], [3.88, 5.11, 26.06], [1.84, 3.97, 26.59], [-1.96, 5.97, 7.0], [-0.0, 4.84, 7.59], [-1.96, 2.83, 8.01], [-0.0, 1.05, 8.15], [3.92, 6.9, 8.79], [0.0, 4.35, 9.86], [-1.96, 3.18, 10.48], [-0.0, 1.31, 10.69], [0.0, 6.43, 11.08], [-1.96, 5.31, 11.72], [-1.96, 2.65, 12.81], [0.0, 1.53, 13.48], [0.0, 6.63, 13.74], [-1.96, 4.78, 14.0], [0.0, 3.65, 14.67], [-0.0, 0.99, 15.78], [0.0, 6.83, 16.45], [-1.96, 4.98, 16.71], [-0.0, 3.12, 16.97], [3.92, 8.96, 17.64], [-0.0, 6.3, 18.74], [-1.96, 5.17, 19.41], [0.0, 3.32, 19.67], [3.92, 8.43, 19.93], [0.0, 0.34, 20.6], [-1.96, 4.59, 21.67], [0.01, 3.5, 22.35], [3.92, 8.63, 22.71], [-1.96, 6.72, 22.86], [0.01, 5.58, 23.48], [0.0, 3.04, 24.64], [3.9, 8.97, 25.33], [1.7, 7.08, 25.41], [-0.09, 5.25, 25.78], [-1.98, 4.06, 26.32], [0.81, 6.16, 46.43], [2.97, 8.24, 46.76], [-3.67, 4.72, 45.73], [-0.52, 4.63, 45.66], [-1.47, 7.9, 45.26], [0.89, 2.97, 44.89], [-2.09, 5.06, 44.03], [-4.33, 7.21, 43.76], [2.31, 10.41, 43.09], [-0.62, 3.4, 43.03], [0.07, 6.67, 42.38], [3.77, 8.78, 42.15], [0.82, 3.92, 41.23], [-2.88, 6.04, 40.99], [2.31, 9.28, 40.35], [-0.65, 2.28, 40.29], [-1.35, 5.52, 39.64], [0.85, 7.63, 39.4], [-2.1, 2.75, 38.47], [1.6, 11.83, 38.23], [2.3, 8.11, 37.59], [-0.63, 1.11, 37.52], [0.06, 4.35, 36.88], [-2.13, 6.46, 36.64], [0.82, 1.58, 35.71], [-2.88, 3.7, 35.46], [-3.58, 6.94, 34.82], [-0.65, 6.9, 34.76], [-1.35, 3.18, 34.12], [0.85, 5.29, 33.87], [-2.1, 7.35, 32.95], [1.62, 9.54, 32.61], [-3.61, 5.82, 32.0], [-0.63, 5.73, 31.98], [-0.03, 2.07, 31.31], [-2.13, 4.25, 30.81], [0.86, 6.27, 30.26], [3.21, 8.3, 29.55], [-3.82, 4.66, 29.26], [-0.46, 4.67, 29.22], [-2.1, 7.86, 27.75], [1.05, 3.09, 28.63], [-5.08, 6.16, 46.43], [-2.91, 8.24, 46.76], [2.22, 4.72, 45.73], [-0.52, 11.6, 45.66], [4.41, 7.9, 45.26], [0.89, 9.93, 44.89], [3.79, 5.06, 44.03], [1.56, 7.21, 43.76], [2.31, 3.45, 43.09], [-0.62, 10.37, 43.03], [0.07, 13.63, 42.38], [-2.12, 8.78, 42.15], [0.82, 10.89, 41.23], [3.01, 6.04, 40.99], [-3.58, 9.28, 40.35], [-0.65, 9.24, 40.29], [4.54, 5.52, 39.64], [-5.04, 7.63, 39.4], [-2.1, 9.72, 38.47], [1.6, 4.87, 38.23], [-3.59, 8.11, 37.59], [-0.63, 8.07, 37.52], [0.06, 11.31, 36.88], [3.76, 6.46, 36.64], [0.82, 8.55, 35.71], [3.01, 3.7, 35.46], [2.31, 6.94, 34.82], [5.24, 6.9, 34.76], [-1.35, 10.14, 34.12], [0.85, 12.25, 33.87], [3.8, 7.46, 32.98], [1.53, 2.5, 32.66], [2.28, 5.88, 32.12], [-0.63, 12.78, 32.07], [0.01, 8.94, 31.39], [-2.12, 11.13, 31.23], [-5.15, 6.31, 30.23], [-2.6, 8.28, 29.78], [2.26, 4.62, 29.59], [-0.68, 11.59, 29.5], [4.65, 7.77, 28.08], [0.6, 10.07, 28.66]], "relaxed_positions_A": [[-0.0, 12.93, 7.0], [-3.93, 4.84, 7.59], [0.0, 9.79, 8.01], [1.96, 8.01, 8.15], [-0.0, 6.9, 8.79], [1.96, 11.31, 9.86], [-0.0, 10.14, 10.48], [1.96, 8.27, 10.69], [-3.92, 6.43, 11.08], [0.0, 12.28, 11.72], [0.0, 9.62, 12.81], [1.96, 8.49, 13.48], [-3.92, 6.63, 13.74], [0.0, 11.74, 14.0], [1.96, 10.62, 14.67], [1.96, 7.96, 15.78], [-3.92, 6.83, 16.45], [0.0, 11.94, 16.71], [1.96, 10.09, 16.97], [0.0, 8.96, 17.64], [-3.92, 6.3, 18.74], [0.0, 12.13, 19.41], [1.96, 10.28, 19.67], [0.0, 8.43, 19.93], [1.96, 7.3, 20.6], [-0.03, 11.59, 21.72], [1.96, 10.45, 22.38], [-0.04, 8.64, 22.75], [-0.01, 13.7, 22.96], [-3.92, 5.56, 23.55], [1.93, 9.95, 24.68], [-0.03, 8.8, 25.23], [-1.9, 7.03, 25.24], [-3.87, 5.17, 25.86], [0.05, 10.87, 26.61], [1.96, 5.97, 7.0], [3.92, 4.84, 7.59], [1.97, 2.83, 8.01], [-1.96, 8.01, 8.15], [-3.92, 6.9, 8.79], [-1.96, 11.31, 9.86], [1.96, 3.18, 10.48], [-1.96, 8.27, 10.69], [3.92, 6.43, 11.08], [1.96, 5.31, 11.72], [1.96, 2.65, 12.81], [-1.96, 8.49, 13.48], [3.92, 6.63, 13.74], [1.96, 4.78, 14.0], [-1.96, 10.62, 14.67], [-1.96, 7.96, 15.78], [3.92, 6.83, 16.45], [1.96, 4.98, 16.71], [-1.96, 10.09, 16.97], [-3.92, 8.96, 17.64], [3.92, 6.3, 18.74], [1.96, 5.17, 19.41], [-1.96, 10.28, 19.67], [-3.92, 8.43, 19.93], [-1.96, 7.3, 20.6], [2.0, 4.62, 21.71], [-1.96, 10.48, 22.43], [-3.89, 8.63, 22.74], [1.99, 6.74, 22.95], [3.92, 5.63, 23.75], [-1.98, 10.04, 24.75], [-3.9, 8.81, 25.26], [-5.65, 7.02, 25.42], [3.89, 5.09, 26.05], [1.86, 3.92, 26.62], [-1.96, 5.97, 7.0], [-0.0, 4.84, 7.59], [-1.96, 2.83, 8.01], [-0.0, 1.05, 8.15], [3.92, 6.9, 8.79], [0.0, 4.35, 9.86], [-1.96, 3.18, 10.48], [-0.0, 1.31, 10.69], [0.0, 6.43, 11.08], [-1.96, 5.31, 11.72], [-1.96, 2.65, 12.81], [0.0, 1.53, 13.48], [0.0, 6.63, 13.74], [-1.96, 4.78, 14.0], [0.0, 3.65, 14.67], [0.0, 0.99, 15.78], [0.0, 6.83, 16.45], [-1.96, 4.98, 16.71], [0.0, 3.12, 16.97], [3.92, 8.96, 17.64], [0.0, 6.3, 18.74], [-1.96, 5.17, 19.41], [0.0, 3.32, 19.67], [3.92, 8.43, 19.93], [0.0, 0.34, 20.6], [-1.96, 4.57, 21.67], [0.01, 3.48, 22.37], [3.92, 8.6, 22.72], [-1.97, 6.7, 22.87], [0.01, 5.56, 23.52], [0.01, 2.99, 24.66], [3.92, 8.89, 25.36], [1.77, 7.03, 25.46], [-0.08, 5.18, 25.81], [-1.97, 3.99, 26.36], [0.79, 6.16, 46.5], [2.95, 8.24, 46.82], [-3.69, 4.72, 45.79], [-0.54, 4.64, 45.72], [-1.49, 7.9, 45.32], [0.87, 2.97, 44.95], [-2.11, 5.06, 44.09], [-4.35, 7.21, 43.82], [2.29, 10.41, 43.15], [-0.64, 3.4, 43.09], [0.05, 6.67, 42.44], [3.75, 8.78, 42.21], [0.8, 3.93, 41.3], [-2.89, 6.04, 41.05], [2.29, 9.28, 40.41], [-0.66, 2.28, 40.35], [-1.36, 5.52, 39.7], [0.83, 7.63, 39.46], [-2.11, 2.76, 38.53], [1.58, 11.83, 38.29], [2.28, 8.11, 37.65], [-0.65, 1.11, 37.59], [0.05, 4.35, 36.95], [-2.14, 6.46, 36.7], [0.8, 1.59, 35.77], [-2.89, 3.7, 35.53], [-3.59, 6.94, 34.89], [-0.66, 6.9, 34.82], [-1.36, 3.18, 34.18], [0.83, 5.29, 33.94], [-2.12, 7.34, 33.0], [1.62, 9.54, 32.62], [-3.62, 5.81, 32.06], [-0.64, 5.74, 32.03], [-0.06, 2.08, 31.36], [-2.14, 4.27, 30.83], [0.87, 6.27, 30.3], [3.24, 8.28, 29.56], [-3.83, 4.68, 29.27], [-0.45, 4.69, 29.24], [-2.13, 7.83, 27.8], [1.04, 3.09, 28.67], [-5.09, 6.16, 46.5], [-2.93, 8.24, 46.82], [2.2, 4.72, 45.79], [-0.54, 11.6, 45.72], [4.4, 7.9, 45.32], [0.87, 9.94, 44.95], [3.78, 5.06, 44.09], [1.54, 7.21, 43.82], [2.29, 3.45, 43.15], [-0.64, 10.37, 43.09], [0.05, 13.63, 42.44], [-2.14, 8.78, 42.21], [0.8, 10.89, 41.3], [2.99, 6.04, 41.05], [-3.59, 9.28, 40.41], [-0.66, 9.24, 40.35], [4.52, 5.52, 39.7], [-5.06, 7.63, 39.46], [-2.11, 9.72, 38.53], [1.58, 4.87, 38.29], [-3.61, 8.11, 37.65], [-0.65, 8.07, 37.59], [0.05, 11.31, 36.95], [3.74, 6.46, 36.7], [0.8, 8.55, 35.77], [2.99, 3.7, 35.53], [2.29, 6.94, 34.89], [5.22, 6.9, 34.82], [-1.36, 10.14, 34.18], [0.83, 12.25, 33.94], [3.78, 7.45, 33.04], [1.5, 2.49, 32.7], [2.27, 5.86, 32.18], [-0.64, 12.78, 32.13], [-0.01, 8.94, 31.43], [-2.13, 11.13, 31.27], [-5.17, 6.31, 30.28], [-2.64, 8.28, 29.83], [2.27, 4.62, 29.62], [-0.68, 11.58, 29.55], [4.67, 7.72, 28.08], [0.59, 10.07, 28.71]], "largest_force_eV_per_A": 0.02}, "run_times": ["structure search with the learned potential PET-MAD and D3 (189 atoms): 234 s on 16 vCPUs (Intel Xeon).", "r²SCAN+rVV10 potentials and edges of a bulk crystal in our DFT code, 2 runs (5 to 12 atoms): 6 to 8 s each on 16 vCPUs (AMD EPYC).", "HSE06 band edges of a bulk crystal in our DFT code, 2 runs (5 to 12 atoms): 7 to 12 s each on 16 vCPUs (AMD EPYC).", "r²SCAN+rVV10 relaxation of a slab in our DFT code, 3 runs (84 to 189 atoms): 49 to 467 s each on 16 vCPUs (AMD EPYC).", "r²SCAN+rVV10 single point of a slab in our DFT code (189 atoms): 400 s on 60 vCPUs (AMD EPYC).", "r²SCAN+rVV10 single point of a slab in our DFT code, 2 runs (84 to 105 atoms): 82 to 176 s each on 16 vCPUs (AMD EPYC)."]}